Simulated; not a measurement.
{"film": "amorphous In₂O₃ (in cells of 150 atoms)", "defect": "an oxygen vacancy", "series": "Oxygen vacancies in amorphous In₂O₃ (in cells of 150 atoms), from site to site", "method": "Plane-wave PAW DFT in our DFT code, at the one k-point (¼, ¼, ¼) and at the film's own fixed lattice. r²SCAN found the structures, with the middle of a smooth cutoff at 330 eV in the searches and then at 540 eV. HSE06, DD-PBE0 and HISS are single points at those structures, at 510 eV. DD-PBE0 has 1/ε∞ = 0.238 of exact exchange, by the film's calculated ε∞, and HISS is a double range-separated hybrid. An even number of electrons was relaxed without spin, and then tested for a lower magnetic state in r²SCAN, but in the hybrids only at saddles with a narrow gap. \"HSE06, relaxed\" is no single point, but has each structure converged again in HSE06. At each charge DFT relaxed starting structures about the site, and for a full shell that stayed there a learned potential proposed more. The lowest form at the site was taken, which needn't be the lowest in the cell. Where hops were searched, it then settled, step by step, into any lower minimum that it reaches with its electrons kept, either over less than 0.2 eV or, if that minimum is no hop away, by a way no higher than its lowest hop. Values are for the settled form unless they say otherwise. A vacancy lies at that O site of the perfect film which is left over when all O are matched to those by the least movement, so it can move while trapped electrons stay on some of the same metals. An ionised one often settles at another site, and its main level then includes that move. Annealing, which wasn't done, would let an ionised one find lower sites and the glass close up further about it, and so raise its levels. Where no other start held two electrons, some moved metals or an O by 1 to 3 Å to make room for them, and how fast such a form arises is unknown. A hop moves an O or H by over 1.5 Å to another site, or changes what an H is bonded to. It keeps any trapped electrons at every minimum and saddle on its way, and in r²SCAN has a barrier back of at least 0.15 eV. Its barrier is r²SCAN's highest saddle over the start, with no zero-point energy or correction for images. Where it has several, those within 0.1 eV of that one were tested too, and some lower ones, as where its prefactor is large. Its rate adds the waiting time over any of them that lengthens the wait by a quarter or more in some method. An untested one may still be the slowest. A rate is along that one way, and counts no time in any minimum but the start. A hop's end may fall further. A single hop may be undone, so these aren't the activation energies of diffusion. Climbing-image nudged elastic bands (NEBs) ran towards the likeliest neighbouring minima. A saddle was sought at each hump, and any that converged was relaxed down both sides, until saddles, or NEBs with no hump, joined the two ends, or a few rounds had run. The lowest hops found are given, with each sort of end in turn. Rates are from harmonic transition-state theory with quantum modes and no thermal expansion, times Skodje and Truhlar's tunnelling factor for a parabolic barrier. A prefactor is one saddle's rate divided by exp(−barrier/kT), so it includes the zero-point energy, which the barrier leaves out. Every method's rate has r²SCAN's prefactor, in which any other mode within 15 cm⁻¹ of zero counts as 15. The modes are the whole cell's, at the lower cutoff. Structures and charges are r²SCAN's. A metal counts as bonded to O and to H within 2.65 and 2.45 Å for In. A bond to O is broken or made if it passes that by 0.15 Å on both sides. Coordinates are in Å from the O, the vacant site, the H or the middle of two H.", "film's_making": "The film is modelled by 6 cubic and periodic cells of 150 atoms, with no surface and no hydrogen of their own. They're fully oxidised (In at +3), so no cation dopes them, and they have no carriers. A learned potential cooled each from a melt, at 30 K/ps from 1,900 to 700 K, at no pressure. 6 more of this film's cells were dropped for beginning to crystallise. r²SCAN relaxed the cells to zero pressure, though a cube keeps a shear stress, mostly of 1 to 2 GPa, and aged them: it put a vacancy (neutral, and +2) or a proton at each O, or a hydride beside each metal atom, relaxed, undid that and relaxed again, and kept forms that were over 0.04 eV lower with no O–O or metal–metal bond. A wider search can still find lower ones. A sputtered or ALD film isn't made so, and its structure may differ.", "known_errors": "A random sample of defects was repeated, across some tens of amorphous oxides of In or Sn with various other cations. At the same structures, 55 r²SCAN barriers differed in VASP by 0.04 eV (root mean square; 5% of their mean). Against the RPA at the same structures, 227 barriers differed by 14% of their mean in r²SCAN, 8% in HSE06, 7% in DD-PBE0 and 18% in HISS (root mean squares). On average r²SCAN's were 7% lower, and HISS's 7% higher. The following tests are of the same methods in amorphous In–Ga–Zn oxides, and not in this film. At 34 sites r²SCAN's search was repeated with twice the effort and another seed. Of their 50 lowest barriers, 37 stayed within 0.05 eV. The rest moved by a median of 24%, and three several-fold, mostly as the defect began in another form. At the full cutoff and with opposite finite differences, 12 hops' r²SCAN prefactors moved by 0.08 of a decade (root mean square; 20%), but the harmonic approximation itself wasn't tested. Converged again in cells eight times as large, in r²SCAN at the lower cutoff, 61 barriers moved by 0.10 eV (root mean square; 12% of their mean), and most where the defect rearranges the film widely. Nine more had saddles whose filled level lay over r²SCAN's conduction edge or within 0.3 eV of it, and at least four of those ionised. Even with their electrons kept at the defect, the nine fell by 25% on average (17% in HSE06 at those structures), and two by over 75%. ", "lab_check": "Nothing that this method gives for defects in this film has been checked against measurements. Against six measured amorphous oxides with Sn or Mg, HSE06's gaps were on average 31% too narrow, and HISS's and DD-PBE0's 12 and 15% off (root mean squares). What follows is of the same method in oxides of In, Ga and Zn alone. We found no measured barrier or rate that is known to be this defect's, so these values are unchecked. Models of films' anneals and transistors' drift that were built on like calculations have missed their tests against measurements.", "cell": {"atoms": "In60 O90", "side_Å": 12.55, "film's_density_g/cm³": 7.01}, "site": "cell 6, site 144 (In4), an O that was chosen at random, apart from its cell's others", "charges": [{"charge": "+2", "start": {"vacant_O_site_in_the_perfect_film,_which_isn't_the_chosen_one": {"its_metals_(and_how_many_O_each_has)": "In at 2.06 Å (6 O), In at 2.12 Å (6 O), In at 2.16 Å (6 O), In at 2.18 Å (6 O)", "Bader_charge_e": -1.28, "electron's_potential_energy_over_the_mean_at_O_eV": -0.44}}, "search": "25 relaxations at neighbouring places, 60 NEBs and 55 saddles", "hops": [{"hop": "the vacancy moves", "saddles_on_the_way": 1, "film's_change": {"furthest_move": "O by 1.66 Å", "move_over_0.5_Å": "5 O", "bonds_broken": "4 In–O", "bonds_made": "4 In–O"}, "saddle": {"its_unstable_mode_moves_most": "O", "moving_O's_metals": "In at 2.06 Å (5 O), In at 2.11 Å (6 O), In at 2.13 Å (6 O)", "atoms_within_3.5_Å_of_the_moving_O_xyz": "O 0.00 0.00 0.00; In -0.25 -1.61 -1.27; In 0.30 0.38 2.05; In -0.40 1.92 -0.84; O 0.47 2.33 1.14; O -1.63 -0.96 1.84; O -1.84 0.67 -1.80; In -2.66 0.53 0.59; O 2.41 0.26 1.63; O 0.86 -2.79 0.14; O 1.90 -1.20 -1.97; O 0.73 1.45 -2.59; In 2.72 -1.50 0.02; In -0.32 -2.71 1.95; In 2.64 0.80 -2.07", "imaginary_wavenumber_cm⁻¹": 101}, "end": {"metals_about_the_emptied_site": "In3"}, "end_over_the_start_eV": {"r²SCAN": -0.2, "HSE06": -0.37, "DD-PBE0": -0.35, "HISS": -0.55}, "barrier_eV": {"r²SCAN": 0.25, "HSE06": 0.22, "DD-PBE0": 0.23, "HISS": 0.21}, "barrier's_range_across_methods": {"eV": 0.04, "percent_of_their_mean": 19}, "zero-point_change_eV": 0.01, "rates": {"100 °C": {"prefactor_THz": 0.79, "log10_of_the_rate_per_second": {"r²SCAN": 8.5, "HSE06": 8.9, "DD-PBE0": 8.8, "HISS": 9.1}, "range_in_decades": 0.6}, "250 °C": {"prefactor_THz": 0.85, "log10_of_the_rate_per_second": {"r²SCAN": 9.5, "HSE06": 9.8, "DD-PBE0": 9.7, "HISS": 9.9}, "range_in_decades": 0.4}, "400 °C": {"prefactor_THz": 0.88, "log10_of_the_rate_per_second": {"r²SCAN": 10.0, "HSE06": 10.3, "DD-PBE0": 10.2, "HISS": 10.4}, "range_in_decades": 0.3}}}, {"hop": "the vacancy moves", "saddles_on_the_way": 4, "film's_change": {"furthest_move": "O by 2.73 Å", "move_over_0.5_Å": "7 O", "bonds_broken": "6 In–O", "bonds_made": "5 In–O"}, "saddle": {"its_unstable_mode_moves_most": "O", "moving_O's_metals": "In at 2.01 Å (5 O), In at 2.02 Å (6 O), In at 2.30 Å (6 O)", "atoms_within_3.5_Å_of_the_moving_O_xyz": "O 0.00 0.00 0.00; In -0.87 -0.29 -1.79; In 1.84 -0.06 0.82; In -1.64 1.03 1.24; O -2.36 -0.60 -0.19; O -0.91 -0.48 2.47; O 2.00 1.85 -0.52; In -1.60 -1.98 1.28; O 2.65 -1.25 -0.73; O -0.25 2.72 1.57; O 0.92 0.53 -3.04; In 0.63 2.48 -2.20; O 1.69 -2.24 1.91; O -1.53 1.50 -2.65; O 2.16 1.27 2.36", "imaginary_wavenumber_cm⁻¹": 84}, "end": {"metals_about_the_emptied_site": "In4"}, "end_over_the_start_eV": {"r²SCAN": -0.73, "HSE06": -0.68, "DD-PBE0": -0.68, "HISS": -0.7}, "barrier_eV": {"r²SCAN": 0.54, "HSE06": 0.57, "DD-PBE0": 0.58, "HISS": 0.58}, "barrier's_range_across_methods": {"eV": 0.04, "percent_of_their_mean": 6}, "zero-point_change_eV": -0.02, "other_saddles_that_slow_it": [{"over_r²SCAN's_highest_eV": {"r²SCAN": -0.08, "HSE06": -0.05, "DD-PBE0": -0.06, "HISS": 0.02}, "imaginary_wavenumber_cm⁻¹": 84, "zero-point_change_eV": -0.03, "prefactor_THz": {"100 °C": 19.0, "250 °C": 18.0, "400 °C": 18.0}}], "rates": {"100 °C": {"prefactor_THz": 6.9, "log10_of_the_rate_per_second": {"r²SCAN": 5.5, "HSE06": 5.1, "DD-PBE0": 5.0, "HISS": 4.8}, "range_in_decades": 0.7}, "250 °C": {"prefactor_THz": 6.8, "log10_of_the_rate_per_second": {"r²SCAN": 7.6, "HSE06": 7.3, "DD-PBE0": 7.2, "HISS": 7.1}, "range_in_decades": 0.5}, "400 °C": {"prefactor_THz": 6.7, "log10_of_the_rate_per_second": {"r²SCAN": 8.7, "HSE06": 8.5, "DD-PBE0": 8.5, "HISS": 8.3}, "range_in_decades": 0.4}}, "notes": ["Its rates count the other saddle given too, while the barrier and the prefactor beside them are those of r²SCAN's highest alone. A height over it is from single points at both saddles, as the search left them, with spin tested only at a narrow gap."]}, {"hop": "the vacancy moves", "saddles_on_the_way": 1, "film's_change": {"furthest_move": "O by 2.76 Å", "move_over_0.5_Å": "5 O", "bonds_broken": "7 In–O", "bonds_made": "7 In–O"}, "saddle": {"its_unstable_mode_moves_most": "O", "moving_O's_metals": "In at 2.10 Å (6 O), In at 2.11 Å (6 O)", "atoms_within_3.5_Å_of_the_moving_O_xyz": "O 0.00 0.00 0.00; In -1.40 -1.00 1.20; In 1.28 1.42 -0.89; In -0.79 2.05 1.68; O -0.54 0.18 2.72; O -2.78 0.27 -0.04; O 2.78 -0.15 -0.32; O 1.31 2.21 1.18; In 1.73 0.46 2.26; O -1.85 -2.45 -0.42; In -0.51 -2.11 -2.25; In 2.33 -2.09 0.11; O 1.75 -1.53 2.10; O -0.38 2.52 -1.83; O -1.71 -0.41 -2.72; In -2.27 1.47 -1.84", "imaginary_wavenumber_cm⁻¹": 164}, "end": {"metals_about_the_emptied_site": "In4"}, "end_over_the_start_eV": {"r²SCAN": -1.14, "HSE06": -1.13, "DD-PBE0": -1.13, "HISS": -1.26}, "barrier_eV": {"r²SCAN": 0.77, "HSE06": 0.8, "DD-PBE0": 0.8, "HISS": 0.79}, "barrier's_range_across_methods": {"eV": 0.03, "percent_of_their_mean": 4}, "zero-point_change_eV": -0.03, "rates": {"100 °C": {"prefactor_THz": 39.0, "log10_of_the_rate_per_second": {"r²SCAN": 3.2, "HSE06": 2.8, "DD-PBE0": 2.8, "HISS": 2.9}, "range_in_decades": 0.4}, "250 °C": {"prefactor_THz": 36.0, "log10_of_the_rate_per_second": {"r²SCAN": 6.2, "HSE06": 5.9, "DD-PBE0": 5.9, "HISS": 6.0}, "range_in_decades": 0.3}, "400 °C": {"prefactor_THz": 35.0, "log10_of_the_rate_per_second": {"r²SCAN": 7.8, "HSE06": 7.6, "DD-PBE0": 7.6, "HISS": 7.6}, "range_in_decades": 0.2}}}], "notes": ["At the start, relaxing in HSE06 led to another structure, with a move of 0.8 Å, so that has no value."]}], "note_on_the_runs": "A run of rough relaxations has up to four, with the time of all and the steps of the longest.", "run_times": ["rough r²SCAN relaxations of a search, in our DFT code, 10 runs (149 atoms): 226 to 1,172 s each on 4 vCPUs (AMD EPYC, Intel Xeon).", "rough r²SCAN bands, with their saddles and descents, in our DFT code, 60 runs (149 atoms): 132 to 3,412 s each on 4 vCPUs (AMD EPYC, Intel Xeon).", "r²SCAN saddle search and single point, in our DFT code, 3 runs (149 atoms): 319 to 643 s each on 8 vCPUs (Intel Xeon).", "single points in HSE06, DD-PBE0, HISS, with the search for lower states, in our DFT code, 6 runs (149 atoms): 526 to 1,688 s each on 16 vCPUs (AMD EPYC, Intel Xeon).", "HSE06 saddle search and single point, in our DFT code, 3 runs (149 atoms): 539 to 900 s each on 16 vCPUs (AMD EPYC, Intel Xeon).", "r²SCAN relaxation and single point, in our DFT code, 3 runs (149 atoms): 412 to 562 s each on 8 vCPUs (Intel Xeon).", "HSE06 relaxation and single point, in our DFT code, 3 runs (149 atoms): 433 to 963 s each on 16 vCPUs (Intel Xeon).", "the whole cell's rough r²SCAN force constants, by finite differences, in our DFT code, 6 runs (149 atoms): 135 to 167 s each on one H100.", "single points in r²SCAN, HSE06, DD-PBE0, HISS, with the search for lower states, in our DFT code, 3 runs (149 atoms): 38 to 50 s each on one H100."]}